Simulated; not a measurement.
{"subject": "Diffusion of H as an interstitial along the Σ7 (21-30) twin boundary of TaN (WC type)", "series": ["Interstitials diffusing along the Σ7 (21-30) twin boundary of TaN (WC type), in which the moving element changes", "Diffusion of H as an interstitial along grain boundaries of TaN (WC type), in which the boundary changes"], "method": "Plane-wave PAW r²SCAN, at a cutoff of 510 eV, with no spin–orbit coupling, zero-point energy, tunnelling or entropy. The periodic cell has 208 sites and one defect, 9.7 Å from its images. Its size is fixed, as are the atoms at its second boundary, 13.0 Å away. The perfect crystal's cell has 128 sites, and meshes that are about as dense. A learned potential proposed the defect's forms and the hops between them, some of several atoms at once, within about 4.5 Å of the boundary. An optimiser of ours then relaxed on r²SCAN's forces the forms that might be lowest, and the forms and saddles of the lowest routes, aiming at 0.03 eV/Å, on 4 k-points and with a Gaussian smearing of 0.25 eV. Those runs had no spin. Hops in which atoms pass from site to site in a ring round the cell were left out. Each relaxed hop was traced from end to end, in steps that move no atom by more than about 0.7 Å, so a short one may have no points but its ends and its top. No frequencies were calculated. Each energy is a single point on 23 k-points, with a search for lower electronic states, extrapolated from a smearing of 0.15 eV. There the program solves a few k-points and interpolates to the rest, and the search's trials take a coarser mesh. The other methods are such single points on r²SCAN's deciding structures, on 23 k-points, scaled to their own volume of TaN: PBEsol (480 eV, lengths × 0.9954) and RPBE (480 eV, lengths × 1.0098). Lengths, charges and moments are r²SCAN's. A route is a chain of hops that carries H on without end, at least partly along the named direction, and its migration barrier is its highest point over that defect's lowest form. Each migration barrier counts from the lowest state in its own cell, so where the boundary binds the mover it can have a higher one than the crystal and still carry more.", "known_errors": "In random cases without a gap, a second search, twice as hard and on another potential, changed the easiest direction's value by 0.03 eV on average (2% of the mean value), and by over 0.1 eV in 4 of 32, and the other direction's by 0.02 eV on average (1% of the mean value), and by over 0.1 eV in 3 of 32. In tests, mostly of metals' grain boundaries, a new search in a cell of about twice the area changed the easiest direction's value by 0.15 eV on average (8% of the mean value), and by over 0.1 eV in 7 of 12, and the other direction's by 0.13 eV on average (6% of the mean value), and by over 0.1 eV in 3 of 11. One ordered boundary or interface at 0 K isn't a real one, which is more disordered and has many routes.", "lab_check": "Too few measurements could be compared to pass or fail our migration barriers in conducting compounds. The mean error of r²SCAN was 1.56 eV for 3 loosely measured activation energies of guests in films of TiN (205% of their size, with all of ours too high). Such measurements disagree widely, and a film may have open gaps between its grains.", "clean_boundary": {"method": "r²SCAN", "crystal": "WC type", "sigma": 7, "disorientation_deg": 38.21, "energy_J_m2": 2.008, "excess_volume_A": 0.55, "work_of_separation_J_m2": 4.87, "roomiest_hole_radius_A": 2.34, "roomiest_hole_radius_in_the_bulk_A": 1.84, "repeat_in_coincidence_cells": 1, "found_by": "A search of 1,916 trials on interatomic potentials, ranked by the learned PET-MAD, varied the grains' slide, the boundary's number of atoms and its repeat, at the crystal's composition. r²SCAN relaxed the lowest candidates, and this is the lowest of those that ended soundly, or the simplest that ties with it. Another form lies within 3% of its energy.", "parted_faces": "That work of separation is to the faces that its cut leaves. "}, "in_the_perfect_crystal": [{"defect": "H as an interstitial", "searched": {"PET-MAD": {"starts": 31, "forms": 3, "paths": 25}, "r²SCAN": {"forms": 1, "paths": 2, "further_tops_looked_at": 4}}, "forms": [{"form": "A", "H": {"neighbours_A": {"Ta": [1.76, 1.76, 1.76], "N": [2.25, 2.25, 2.25, 2.25, 2.25, 2.25]}, "next_atom_beyond_those_A": 3.35, "Voronoi_volume_A3": 7.1, "Bader_charge_e": -0.49}, "over_the_lowest_form_eV": {"r²SCAN": 0.0}}], "main_hops": [{"hop": 1, "between_forms": ["A", "A"], "atoms_that_move_A": [["H", 2.88]], "H_at_the_top": {"neighbours_A": {"N": [1.1]}, "next_atom_beyond_those_A": 2.05, "Voronoi_volume_A3": 6.6, "Bader_charge_e": 0.31}, "top_over_its_two_ends_eV": {"r²SCAN": [1.81, 1.81]}, "top_over_the_lowest_form_eV": {"r²SCAN": 1.81}}], "lowest_route_in_any_direction": {"hops_in_a_repeat": 1, "repeat_A": 2.88, "highest_hop": 1, "migration_barrier_eV": {"r²SCAN": 1.81, "PBEsol": 1.55, "RPBE": 1.65}}}], "at_the_boundary": [{"defect": "H as an interstitial", "searched": {"PET-MAD": {"starts": 140, "forms": 30, "paths": 105}, "r²SCAN": {"forms": 6, "paths": 6, "further_tops_looked_at": 3}}, "forms": [{"form": "A", "H": {"height_A": 0.6, "neighbours_A": {"Ta": [2.01, 2.02, 2.02]}, "next_atom_beyond_those_A": 2.46, "Voronoi_volume_A3": 12.1, "Bader_charge_e": -0.58}, "over_the_lowest_form_eV": {"r²SCAN": 0.0}}, {"form": "B", "H": {"height_A": 1.02, "neighbours_A": {"Ta": [1.98, 2.06, 2.06]}, "next_atom_beyond_those_A": 2.71, "Voronoi_volume_A3": 12.6, "Bader_charge_e": -0.63}, "over_the_lowest_form_eV": {"r²SCAN": 0.2}}, {"form": "C", "H": {"height_A": 0.32, "neighbours_A": {"Ta": [1.81, 1.94, 1.95], "N": [2.15]}, "next_atom_beyond_those_A": 2.5, "Voronoi_volume_A3": 12.4, "Bader_charge_e": -0.69}, "over_the_lowest_form_eV": {"r²SCAN": 0.38}}, {"form": "D", "H": {"height_A": 0.46, "neighbours_A": {"N": [1.1]}, "next_atom_beyond_those_A": 2.04, "Voronoi_volume_A3": 9.1, "Bader_charge_e": 0.28}, "over_the_lowest_form_eV": {"r²SCAN": 1.68}}], "main_hops": [{"hop": 1, "between_forms": ["A", "B"], "atoms_that_move_A": [["H", 1.16]], "H_at_the_top": {"height_A": 0.93, "neighbours_A": {"Ta": [1.97, 2.33, 2.33]}, "next_atom_beyond_those_A": 2.61, "Voronoi_volume_A3": 12.7, "Bader_charge_e": -0.6}, "top_over_its_two_ends_eV": {"r²SCAN": [0.22, 0.02]}, "top_over_the_lowest_form_eV": {"r²SCAN": 0.22}}, {"hop": 2, "between_forms": ["B", "C"], "atoms_that_move_A": [["H", 1.61]], "H_at_the_top": {"height_A": 0.61, "neighbours_A": {"Ta": [1.93, 1.94]}, "next_atom_beyond_those_A": 2.2, "Voronoi_volume_A3": 12.7, "Bader_charge_e": -0.67}, "top_over_its_two_ends_eV": {"r²SCAN": [0.29, 0.12]}, "top_over_the_lowest_form_eV": {"r²SCAN": 0.49}}, {"hop": 3, "between_forms": ["D", "B"], "atoms_that_move_A": [["H", 2.96]], "H_at_the_top": {"height_A": 0.37, "neighbours_A": {"N": [1.28]}, "next_atom_beyond_those_A": 1.96, "Voronoi_volume_A3": 9.3, "Bader_charge_e": 0.05}, "top_over_its_two_ends_eV": {"r²SCAN": [0.05, 1.53]}, "top_over_the_lowest_form_eV": {"r²SCAN": 1.73}}, {"hop": 4, "between_forms": ["A", "D"], "atoms_that_move_A": [["H", 3.9]], "H_at_the_top": {"height_A": 0.78, "neighbours_A": {"N": [1.35]}, "next_atom_beyond_those_A": 1.85, "Voronoi_volume_A3": 7.2, "Bader_charge_e": -0.03}, "top_over_its_two_ends_eV": {"r²SCAN": [2.24, 0.56]}, "top_over_the_lowest_form_eV": {"r²SCAN": 2.24}}], "lowest_route_along_[0001]": {"hops_in_a_repeat": 2, "repeat_A": {"[0001]": 2.88, "[4-510]": 0.0}, "highest_hop": 2, "migration_barrier_eV": {"r²SCAN": 0.49, "PBEsol": 0.39, "RPBE": 0.43}}, "lowest_route_along_[4-510]": {"hops_in_a_repeat": 3, "repeat_A": {"[0001]": 0.0, "[4-510]": 7.77}, "highest_hop": 4, "migration_barrier_eV": {"r²SCAN": 2.24, "PBEsol": 1.99, "RPBE": 2.08}}}], "result": {"in the perfect crystal": {"migration_barrier_eV": {"r²SCAN": 1.81, "PBEsol": 1.55, "RPBE": 1.65}}, "along [0001]": {"migration_barrier_eV": {"r²SCAN": 0.49, "PBEsol": 0.39, "RPBE": 0.43}}, "along [4-510]": {"migration_barrier_eV": {"r²SCAN": 2.24, "PBEsol": 1.99, "RPBE": 2.08}}, "segregation_energy_eV_negative_if_bound": {"r²SCAN": -1.38, "PBEsol": -1.32, "RPBE": -1.29}, "easiest_top_over_the_lowest_state_in_the_perfect_crystal_eV": {"r²SCAN": -0.89, "PBEsol": -0.93, "RPBE": -0.86}, "easiest_direction_less_the_perfect_crystal_eV": {"r²SCAN": -1.32, "PBEsol": -1.16, "RPBE": -1.22}, "agreement": "The methods agree on the sign. In r²SCAN, PBEsol and RPBE the migration barrier is lower along the boundary. They span 0.16 eV, or 12% of the largest.", "with_the_segregation_energy_counted": {"about": "That difference plus the segregation energy is the change in the activation energy of the flux that this defect carries, while it's dilute and in equilibrium with the perfect crystal. A strongly bound one soon fills its sites, and then gains less. Another defect may carry more.", "easiest_direction_less_the_perfect_crystal_eV": {"r²SCAN": -2.7, "PBEsol": -2.48, "RPBE": -2.52}, "agreement": "The methods agree on the sign. In r²SCAN, PBEsol and RPBE that flux has a lower activation energy along the boundary. They span 0.22 eV, or 8% of the largest."}, "log10_rates": {"about": "The common logarithm of (kT/h) exp(−E/kT), per second, with that migration barrier as E. The prefactor is assumed, and entropies and correlation are left out, so it may be off by a few powers of ten. It's for a defect that is already there.", "at_100_C": {"easiest direction": {"r²SCAN": 6.3, "PBEsol": 7.6, "RPBE": 7.1, "spread": 1.3}, "perfect crystal": {"r²SCAN": -11.6, "PBEsol": -8.0, "RPBE": -9.4, "spread": 3.6}}, "at_400_C": {"easiest direction": {"r²SCAN": 9.5, "PBEsol": 10.2, "RPBE": 9.9, "spread": 0.7}, "perfect crystal": {"r²SCAN": -0.4, "PBEsol": 1.5, "RPBE": 0.8, "spread": 1.9}}}}, "structures": {"of": "H as an interstitial, at the boundary, relaxed in r²SCAN", "cell_A": [[5.7695, 7.7693, 0.0], [-5.7695, 7.7693, 0.0], [0.0, 0.0, 26.0802]], "boundary_at_z_A": 13.04, "symbols": "Ta N Ta Ta N N Ta Ta N Ta Ta N N Ta Ta N Ta Ta N N Ta Ta N Ta Ta N N Ta N Ta N Ta N Ta N Ta N Ta N Ta N Ta N Ta N Ta N Ta N N Ta Ta N Ta N Ta N Ta N Ta N Ta N Ta N Ta N Ta N Ta N Ta N N Ta N Ta N Ta N Ta N Ta N Ta N Ta N Ta N Ta N Ta N N Ta Ta N Ta N Ta N Ta N Ta N Ta N Ta N Ta N Ta N Ta N Ta N N Ta N Ta N Ta N Ta N Ta N Ta N Ta N Ta N Ta N Ta N N Ta Ta N Ta N Ta N Ta N Ta N Ta N Ta N Ta N Ta N Ta N Ta N N Ta N Ta N Ta N Ta N Ta N Ta N Ta N Ta N Ta N Ta N N Ta Ta N Ta N Ta N Ta N Ta N Ta N Ta N Ta N Ta N Ta N Ta N H", "lowest_form_A": [[-1.44, 10.6, 0.33], [-1.44, 12.62, 1.13], [-1.44, 14.56, 1.42], [-1.44, 12.93, 24.48], [-1.44, 9.42, 24.72], [-2.88, 11.55, 25.09], [-2.88, 7.93, 25.13], [1.44, 2.83, 0.33], [1.44, 4.85, 1.13], [1.44, 6.79, 1.42], [1.44, 5.16, 24.48], [1.44, 1.65, 24.72], [0.0, 3.78, 25.09], [0.0, 0.16, 25.13], [1.44, 10.6, 0.33], [1.44, 12.62, 1.13], [1.44, 14.56, 1.42], [1.44, 12.93, 24.48], [1.44, 9.42, 24.72], [0.0, 11.55, 25.09], [0.0, 7.93, 25.13], [4.33, 10.6, 0.33], [4.33, 12.62, 1.13], [4.33, 14.56, 1.42], [4.33, 12.93, 24.48], [4.33, 9.42, 24.72], [2.88, 11.55, 25.09], [2.88, 7.93, 25.13], [-1.44, 10.38, 2.4], [-2.88, 11.97, 2.54], [-1.44, 15.42, 3.29], [-2.88, 9.24, 3.48], [-1.44, 12.59, 4.15], [-2.88, 14.26, 4.43], [-1.44, 9.8, 5.1], [-2.88, 11.47, 5.43], [-1.44, 14.8, 6.05], [-2.88, 8.7, 6.38], [-1.44, 12.02, 7.02], [-2.88, 13.7, 7.33], [-1.44, 9.26, 7.98], [-2.88, 10.92, 8.33], [-1.44, 14.24, 8.92], [-2.88, 8.14, 9.26], [-1.44, 11.58, 9.76], [-2.88, 13.11, 10.26], [-1.44, 8.48, 10.78], [-1.44, 10.37, 11.43], [-1.44, 13.88, 11.68], [-2.88, 11.74, 12.05], [-2.88, 15.36, 12.1], [-1.44, 12.71, 13.37], [-1.44, 10.69, 14.18], [-1.45, 8.77, 14.46], [-1.44, 12.94, 15.44], [-2.89, 11.35, 15.59], [-1.44, 7.89, 16.34], [-2.89, 14.08, 16.53], [-1.44, 10.72, 17.19], [-2.88, 9.06, 17.47], [-1.44, 13.51, 18.14], [-2.88, 11.83, 18.47], [-1.44, 8.51, 19.09], [-2.88, 14.61, 19.42], [-1.44, 11.28, 20.07], [-2.88, 9.61, 20.38], [-1.44, 14.04, 21.03], [-2.88, 12.38, 21.38], [-1.44, 9.07, 21.97], [-2.88, 15.16, 22.3], [-1.44, 11.73, 22.8], [-2.88, 10.19, 23.31], [-1.44, 14.82, 23.82], [1.44, 2.61, 2.4], [0.0, 4.2, 2.54], [1.44, 7.65, 3.29], [0.0, 1.47, 3.48], [1.44, 4.82, 4.15], [0.0, 6.49, 4.43], [1.44, 2.03, 5.1], [0.0, 3.7, 5.43], [1.44, 7.03, 6.05], [0.0, 0.92, 6.38], [1.44, 4.26, 7.02], [0.0, 5.92, 7.33], [1.44, 1.49, 7.98], [0.0, 3.15, 8.33], [1.44, 6.47, 8.92], [0.0, 0.37, 9.26], [1.44, 3.81, 9.75], [0.0, 5.34, 10.25], [1.44, 0.71, 10.78], [1.44, 2.6, 11.42], [1.45, 6.1, 11.66], [0.0, 3.98, 12.04], [0.0, 7.58, 12.1], [1.46, 4.91, 13.35], [1.44, 2.91, 14.18], [1.44, 0.98, 14.46], [1.43, 5.18, 15.43], [0.0, 3.58, 15.58], [1.44, 0.12, 16.33], [0.0, 6.31, 16.57], [1.44, 2.95, 17.19], [0.0, 1.29, 17.47], [1.44, 5.74, 18.15], [0.0, 4.06, 18.48], [1.44, 0.74, 19.09], [0.0, 6.84, 19.43], [1.44, 3.51, 20.07], [0.0, 1.84, 20.38], [1.44, 6.28, 21.03], [0.0, 4.61, 21.38], [1.44, 1.3, 21.97], [0.0, 7.39, 22.3], [1.44, 3.96, 22.8], [0.0, 2.42, 23.31], [1.44, 7.05, 23.82], [1.44, 10.38, 2.4], [0.0, 11.97, 2.54], [1.44, 15.42, 3.29], [0.0, 9.24, 3.48], [1.44, 12.59, 4.15], [0.0, 14.26, 4.43], [1.44, 9.8, 5.1], [0.0, 11.47, 5.43], [1.44, 14.8, 6.05], [0.0, 8.7, 6.38], [1.44, 12.02, 7.02], [0.0, 13.7, 7.33], [1.44, 9.26, 7.98], [0.0, 10.92, 8.33], [1.44, 14.24, 8.92], [0.0, 8.14, 9.26], [1.44, 11.58, 9.76], [0.0, 13.11, 10.27], [1.44, 8.48, 10.78], [1.44, 10.37, 11.43], [1.44, 13.88, 11.68], [0.0, 11.75, 12.05], [0.0, 15.37, 12.09], [1.44, 12.71, 13.37], [1.44, 10.69, 14.18], [1.45, 8.77, 14.46], [1.44, 12.94, 15.44], [0.0, 11.35, 15.59], [1.43, 7.89, 16.34], [0.0, 14.08, 16.52], [1.44, 10.72, 17.19], [0.0, 9.06, 17.47], [1.44, 13.51, 18.14], [0.0, 11.84, 18.47], [1.44, 8.51, 19.09], [0.0, 14.61, 19.42], [1.44, 11.28, 20.07], [0.0, 9.61, 20.38], [1.44, 14.04, 21.03], [0.0, 12.38, 21.38], [1.44, 9.07, 21.97], [0.0, 15.16, 22.3], [1.44, 11.73, 22.8], [0.0, 10.19, 23.31], [1.44, 14.82, 23.82], [4.33, 10.38, 2.4], [2.88, 11.97, 2.54], [4.33, 15.42, 3.29], [2.88, 9.24, 3.48], [4.33, 12.59, 4.15], [2.88, 14.26, 4.43], [4.33, 9.8, 5.1], [2.88, 11.47, 5.43], [4.33, 14.8, 6.05], [2.88, 8.7, 6.38], [4.33, 12.02, 7.02], [2.88, 13.7, 7.33], [4.33, 9.26, 7.98], [2.88, 10.92, 8.33], [4.33, 14.24, 8.93], [2.88, 8.14, 9.26], [4.33, 11.58, 9.75], [2.88, 13.11, 10.26], [4.33, 8.48, 10.78], [4.33, 10.37, 11.42], [4.32, 13.87, 11.66], [2.88, 11.74, 12.05], [2.88, 15.36, 12.1], [4.31, 12.68, 13.35], [4.33, 10.68, 14.18], [4.33, 8.74, 14.46], [4.34, 12.94, 15.43], [2.89, 11.35, 15.59], [4.32, 7.89, 16.33], [2.89, 14.08, 16.53], [4.33, 10.72, 17.19], [2.88, 9.06, 17.47], [4.32, 13.51, 18.15], [2.88, 11.83, 18.47], [4.33, 8.51, 19.09], [2.88, 14.61, 19.42], [4.33, 11.28, 20.07], [2.88, 9.61, 20.38], [4.33, 14.04, 21.03], [2.88, 12.38, 21.38], [4.33, 9.06, 21.97], [2.88, 15.16, 22.3], [4.33, 11.72, 22.8], [2.88, 10.19, 23.31], [4.33, 14.82, 23.82], [0.0, 6.28, 13.64]], "top_of_the_easiest_route_A": [[-1.44, 10.6, 0.33], [-1.44, 12.62, 1.13], [-1.44, 14.56, 1.42], [-1.44, 12.93, 24.48], [-1.44, 9.42, 24.72], [-2.88, 11.55, 25.09], [-2.88, 7.93, 25.13], [1.44, 2.83, 0.33], [1.44, 4.85, 1.13], [1.44, 6.79, 1.42], [1.44, 5.16, 24.48], [1.44, 1.65, 24.72], [0.0, 3.78, 25.09], [0.0, 0.16, 25.13], [1.44, 10.6, 0.33], [1.44, 12.62, 1.13], [1.44, 14.56, 1.42], [1.44, 12.93, 24.48], [1.44, 9.42, 24.72], [0.0, 11.55, 25.09], [0.0, 7.93, 25.13], [4.33, 10.6, 0.33], [4.33, 12.62, 1.13], [4.33, 14.56, 1.42], [4.33, 12.93, 24.48], [4.33, 9.42, 24.72], [2.88, 11.55, 25.09], [2.88, 7.93, 25.13], [-1.44, 10.38, 2.4], [-2.88, 11.97, 2.54], [-1.44, 15.42, 3.29], [-2.89, 9.23, 3.48], [-1.44, 12.59, 4.15], [-2.89, 14.26, 4.43], [-1.44, 9.79, 5.1], [-2.89, 11.47, 5.43], [-1.44, 14.8, 6.05], [-2.89, 8.69, 6.38], [-1.44, 12.02, 7.02], [-2.89, 13.7, 7.33], [-1.44, 9.26, 7.98], [-2.89, 10.92, 8.33], [-1.44, 14.24, 8.93], [-2.89, 8.14, 9.26], [-1.44, 11.58, 9.75], [-2.89, 13.11, 10.26], [-1.44, 8.47, 10.78], [-1.44, 10.37, 11.42], [-1.44, 13.88, 11.68], [-2.89, 11.74, 12.04], [-2.89, 15.35, 12.1], [-1.43, 12.69, 13.35], [-1.44, 10.68, 14.18], [-1.44, 8.75, 14.46], [-1.45, 12.95, 15.42], [-2.88, 11.35, 15.58], [-1.44, 7.89, 16.33], [-2.88, 14.07, 16.55], [-1.44, 10.72, 17.19], [-2.88, 9.06, 17.47], [-1.44, 13.51, 18.15], [-2.88, 11.83, 18.47], [-1.44, 8.51, 19.09], [-2.88, 14.61, 19.42], [-1.44, 11.28, 20.06], [-2.88, 9.61, 20.38], [-1.44, 14.04, 21.03], [-2.88, 12.38, 21.38], [-1.44, 9.07, 21.97], [-2.88, 15.16, 22.3], [-1.44, 11.73, 22.8], [-2.88, 10.19, 23.31], [-1.44, 14.82, 23.82], [1.44, 2.61, 2.4], [-0.0, 4.2, 2.54], [1.44, 7.65, 3.29], [-0.0, 1.46, 3.48], [1.44, 4.82, 4.15], [-0.0, 6.49, 4.42], [1.44, 2.02, 5.1], [-0.0, 3.7, 5.43], [1.44, 7.03, 6.05], [-0.0, 0.92, 6.38], [1.44, 4.26, 7.02], [-0.0, 5.92, 7.33], [1.44, 1.49, 7.98], [-0.0, 3.15, 8.33], [1.44, 6.47, 8.92], [-0.0, 0.37, 9.26], [1.44, 3.81, 9.75], [-0.01, 5.34, 10.26], [1.44, 0.71, 10.78], [1.44, 2.6, 11.42], [1.43, 6.1, 11.65], [-0.0, 3.97, 12.04], [-0.02, 7.58, 12.09], [1.43, 4.92, 13.35], [1.45, 2.92, 14.18], [1.45, 0.98, 14.46], [1.45, 5.17, 15.43], [0.0, 3.58, 15.59], [1.44, 0.12, 16.33], [0.0, 6.31, 16.53], [1.44, 2.95, 17.19], [0.0, 1.29, 17.47], [1.44, 5.74, 18.15], [0.0, 4.07, 18.47], [1.44, 0.74, 19.09], [0.0, 6.84, 19.42], [1.44, 3.51, 20.07], [0.0, 1.84, 20.38], [1.44, 6.28, 21.03], [0.0, 4.61, 21.38], [1.44, 1.3, 21.97], [0.0, 7.39, 22.3], [1.44, 3.96, 22.8], [0.0, 2.42, 23.31], [1.44, 7.05, 23.82], [1.44, 10.38, 2.4], [0.0, 11.97, 2.54], [1.44, 15.42, 3.29], [-0.0, 9.23, 3.48], [1.44, 12.59, 4.15], [-0.0, 14.26, 4.43], [1.44, 9.79, 5.1], [-0.0, 11.47, 5.43], [1.44, 14.8, 6.05], [-0.0, 8.69, 6.38], [1.44, 12.02, 7.02], [-0.0, 13.69, 7.33], [1.44, 9.26, 7.98], [-0.0, 10.92, 8.33], [1.44, 14.24, 8.93], [-0.0, 8.14, 9.26], [1.44, 11.58, 9.75], [-0.0, 13.11, 10.26], [1.44, 8.48, 10.79], [1.44, 10.38, 11.42], [1.44, 13.88, 11.68], [0.0, 11.74, 12.04], [-0.0, 15.37, 12.1], [1.44, 12.7, 13.37], [1.45, 10.69, 14.18], [1.45, 8.76, 14.49], [1.44, 12.94, 15.44], [0.0, 11.35, 15.59], [1.45, 7.9, 16.35], [0.0, 14.08, 16.52], [1.44, 10.72, 17.19], [0.0, 9.06, 17.47], [1.44, 13.52, 18.14], [0.0, 11.84, 18.47], [1.44, 8.51, 19.1], [0.0, 14.61, 19.42], [1.44, 11.28, 20.07], [0.0, 9.61, 20.38], [1.44, 14.04, 21.03], [0.0, 12.38, 21.38], [1.44, 9.07, 21.97], [0.0, 15.16, 22.3], [1.44, 11.73, 22.8], [0.0, 10.19, 23.31], [1.44, 14.82, 23.82], [4.33, 10.38, 2.4], [2.88, 11.97, 2.54], [4.33, 15.42, 3.29], [2.88, 9.23, 3.48], [4.33, 12.59, 4.15], [2.88, 14.26, 4.43], [4.32, 9.79, 5.1], [2.88, 11.47, 5.43], [4.32, 14.8, 6.05], [2.88, 8.69, 6.38], [4.32, 12.02, 7.02], [2.88, 13.69, 7.33], [4.32, 9.26, 7.98], [2.88, 10.92, 8.33], [4.32, 14.24, 8.92], [2.88, 8.14, 9.26], [4.32, 11.58, 9.75], [2.88, 13.11, 10.26], [4.32, 8.48, 10.78], [4.32, 10.37, 11.42], [4.32, 13.88, 11.67], [2.88, 11.75, 12.04], [2.88, 15.37, 12.09], [4.33, 12.7, 13.37], [4.33, 10.69, 14.17], [4.35, 8.77, 14.47], [4.33, 12.94, 15.44], [2.89, 11.35, 15.59], [4.33, 7.89, 16.34], [2.89, 14.08, 16.52], [4.33, 10.72, 17.19], [2.89, 9.06, 17.48], [4.33, 13.51, 18.14], [2.89, 11.84, 18.47], [4.33, 8.51, 19.09], [2.89, 14.61, 19.42], [4.33, 11.28, 20.07], [2.89, 9.61, 20.38], [4.33, 14.04, 21.03], [2.89, 12.38, 21.38], [4.33, 9.07, 21.97], [2.88, 15.16, 22.3], [4.33, 11.73, 22.8], [2.88, 10.19, 23.31], [4.33, 14.82, 23.82], [1.85, 7.06, 13.65]]}, "run_times": ["search for forms and paths on the learned potential PET-MAD, 2 runs (129 to 209 atoms): 25 to 2,669 s each on 16 vCPUs (AMD EPYC, Intel Xeon).", "r²SCAN relaxations of forms, paths and saddles in the DFT code, 9 runs (129 to 209 atoms): 14 to 247 s each on one H100.", "force constants on the learned potential PET-MAD, from which DFT's optimiser starts, 6 runs (129 to 209 atoms): 34 to 194 s each on 8 vCPUs (Intel Xeon).", "search for forms and paths on the learned potential PET-MAD, 11 runs (129 to 209 atoms): 2 to 2,299 s each on 8 vCPUs (AMD EPYC, Intel Xeon).", "r²SCAN single point, with a search for lower electronic states, in the DFT code, 10 runs (129 to 209 atoms): 43 to 74 s each on one H100.", "PBEsol stresses of the perfect crystal, for its lattice, in the DFT code (2 atoms): 7 s on 16 vCPUs (AMD EPYC).", "PBEsol single point, with a search for lower electronic states, in the DFT code, 5 runs (129 to 209 atoms): 27 to 47 s each on one H100.", "RPBE stresses of the perfect crystal, for its lattice, in the DFT code (2 atoms): 10 s on 16 vCPUs (AMD EPYC).", "RPBE single point, with a search for lower electronic states, in the DFT code, 5 runs (129 to 209 atoms): 25 to 38 s each on one H100.", "r²SCAN single point, with a search for lower electronic states, in the DFT code, 2 runs (128 to 208 atoms): 491 to 4,713 s each on 16 vCPUs (AMD EPYC, AMD EPYC 9755).", "PBEsol single point, with a search for lower electronic states, in the DFT code, 2 runs (128 to 208 atoms): 308 to 1,397 s each on 16 vCPUs (AMD EPYC, Intel Xeon 6975P-C).", "RPBE single point, with a search for lower electronic states, in the DFT code, 2 runs (128 to 208 atoms): 261 to 1,373 s each on 16 vCPUs (AMD EPYC, Intel Xeon 6975P-C).", "r²SCAN relaxations of forms, paths and saddles in the DFT code, 4 runs (129 atoms): 542 to 3,660 s each on 8 vCPUs (AMD EPYC 9755, Intel Xeon)."]}